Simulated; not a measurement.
{"material": "amorphous Si₄₇La₄₄Mg₉ oxynitride with 18% N", "family": "silicate, aluminate and oxynitride glasses", "design": {"Al": 0, "Mg": 9, "Sr": 0, "La": 44, "Y": 0, "Sc": 0, "Ta": 0, "Ti": 0, "nitrogen": 18}, "nominal_atomic_percent": {"Si": 18.43, "La": 17.25, "Mg": 3.53, "O": 49.85, "N": 10.94}, "method": "One small cell of this glass, which a learned potential quenched from the melt. r²SCAN in the DFT code relaxed the atoms without spin, in a cell whose volume the potential had set, and HSE06 was run on the result. A gap lies between a cell's highest filled and lowest empty levels at Γ, so tail and defect states count. The formation energy is from the elements' crystals and O₂ and N₂ molecules, with no correction. The quench is many orders of magnitude faster than any real melt's, and the glass has no hydrogen or pores, so a deposited film may be denser or lighter. This composition may crystallise, unmix or lose nitrogen when it is really melted.", "check_against_measurements": "None of these values has been checked against measurements.", "atoms_in_the_cell": {"La": 15, "Mg": 2, "N": 9, "O": 41, "Si": 15}, "shows_crystalline_order": false, "formation_energy_ev_per_atom": -2.979, "r2scan_gap_ev": 3.543, "hse06_gap_ev": 4.543, "relaxation": {"converged": true, "steps": 7, "energy_change_ev": -0.134, "largest_force_left_ev_per_angstrom": 0.044}, "structure_from_the_learned_potential": {"cubic_cell_side_angstrom": 10.585, "positions_angstrom": {"La": [[1.517, 5.762, 3.196], [7.021, 2.883, 7.728], [4.49, 0.349, 9.662], [9.106, 7.159, 6.349], [9.529, 7.375, 0.139], [6.235, 8.988, 5.369], [3.478, 9.416, 3.17], [8.441, 3.196, 0.802], [2.302, 7.773, 7.116], [5.804, 7.483, 9.233], [0.661, 0.392, 1.273], [7.218, 10.417, 2.167], [6.005, 6.309, 2.178], [3.071, 3.87, 6.784], [0.302, 0.284, 5.633]], "Mg": [[10.188, 3.745, 5.891], [5.334, 3.5, 4.064]], "N": [[2.398, 5.614, 8.803], [2.54, 5.8, 5.464], [0.685, 9.244, 9.939], [0.799, 2.482, 10.494], [9.971, 6.852, 2.545], [8.719, 9.311, 8.899], [0.664, 3.611, 7.818], [2.835, 10.026, 0.875], [5.409, 5.444, 4.929]], "O": [[7.302, 6.814, 0.2], [1.795, 0.711, 3.58], [2.056, 7.276, 0.481], [3.746, 6.591, 3.133], [6.597, 7.1, 6.938], [4.443, 6.219, 0.075], [0.177, 9.073, 7.225], [4.608, 0.124, 4.979], [7.827, 4.911, 6.538], [1.11, 2.776, 5.02], [4.918, 9.741, 7.374], [0.275, 6.278, 7.403], [4.085, 1.621, 7.365], [2.242, 4.83, 0.837], [0.031, 0.861, 8.311], [9.885, 8.766, 4.726], [5.41, 4.741, 7.526], [1.737, 2.95, 2.349], [8.275, 1.971, 2.991], [8.12, 4.919, 2.443], [5.807, 8.75, 2.97], [3.368, 8.621, 9.225], [3.615, 2.709, 0.294], [3.546, 2.845, 4.342], [4.087, 7.924, 5.346], [5.308, 3.899, 2.142], [6.818, 0.824, 8.7], [9.01, 2.829, 9.101], [7.668, 0.122, 4.625], [5.505, 1.308, 1.307], [9.116, 2.068, 5.678], [9.918, 5.236, 4.595], [6.633, 2.562, 5.142], [2.448, 10.27, 6.41], [1.369, 8.398, 3.239], [6.282, 3.268, 10.347], [6.417, 9.578, 10.376], [8.444, 0.678, 0.278], [9.65, 9.449, 2.131], [10.319, 5.429, 9.845], [7.83, 6.872, 4.227]], "Si": [[2.259, 8.812, 10.435], [10.319, 8.389, 3.204], [2.864, 5.983, 10.38], [7.919, 1.748, 4.591], [10.335, 9.786, 8.643], [0.724, 5.196, 8.561], [4.0, 0.214, 6.492], [0.02, 2.465, 8.929], [7.686, 10.416, 9.646], [2.127, 2.303, 3.848], [3.98, 6.379, 4.774], [2.086, 3.209, 0.726], [6.308, 5.537, 6.384], [8.901, 5.897, 3.477], [5.196, 2.863, 0.914]]}}, "structure_relaxed_by_dft": {"cubic_cell_side_angstrom": 10.585, "positions_angstrom": {"La": [[1.524, 5.78, 3.203], [7.061, 2.853, 7.665], [4.483, 0.356, 9.647], [9.078, 7.183, 6.417], [9.569, 7.385, 0.172], [6.257, 8.967, 5.392], [3.497, 9.396, 3.202], [8.375, 3.18, 0.809], [2.307, 7.784, 7.087], [5.785, 7.489, 9.245], [0.66, 0.42, 1.292], [7.245, 10.394, 2.171], [6.002, 6.317, 2.203], [3.073, 3.831, 6.761], [0.29, 0.288, 5.646]], "Mg": [[10.185, 3.755, 5.861], [5.34, 3.506, 4.064]], "N": [[2.371, 5.646, 8.795], [2.567, 5.751, 5.427], [0.643, 9.265, 9.971], [0.829, 2.492, 10.457], [9.967, 6.888, 2.563], [8.691, 9.294, 8.868], [0.642, 3.613, 7.793], [2.818, 10.035, 0.892], [5.444, 5.47, 4.885]], "O": [[7.279, 6.923, 0.249], [1.797, 0.7, 3.604], [2.014, 7.293, 0.484], [3.747, 6.632, 3.134], [6.566, 7.057, 6.973], [4.413, 6.236, 0.077], [0.187, 9.089, 7.254], [4.643, 0.088, 4.991], [7.847, 4.91, 6.513], [1.116, 2.771, 4.998], [4.902, 9.702, 7.393], [0.289, 6.258, 7.319], [4.07, 1.592, 7.351], [2.228, 4.848, 0.843], [10.583, 0.876, 8.312], [9.906, 8.74, 4.794], [5.414, 4.65, 7.445], [1.767, 2.908, 2.327], [8.307, 1.974, 2.985], [8.123, 4.938, 2.444], [5.82, 8.729, 3.007], [3.336, 8.64, 9.23], [3.617, 2.721, 0.284], [3.567, 2.8, 4.348], [4.092, 7.905, 5.364], [5.312, 3.892, 2.143], [6.819, 0.829, 8.669], [9.01, 2.844, 9.128], [7.696, 0.116, 4.623], [5.52, 1.316, 1.315], [9.108, 2.075, 5.687], [9.94, 5.219, 4.561], [6.641, 2.551, 5.118], [2.456, 10.254, 6.379], [1.384, 8.38, 3.314], [6.258, 3.272, 10.334], [6.391, 9.601, 10.357], [8.457, 0.646, 0.253], [9.677, 9.509, 2.25], [10.283, 5.459, 9.768], [7.854, 6.883, 4.267]], "Si": [[2.233, 8.833, 10.443], [10.336, 8.398, 3.264], [2.833, 6.008, 10.38], [7.931, 1.742, 4.581], [10.309, 9.803, 8.657], [0.715, 5.203, 8.514], [4.011, 0.183, 6.492], [0.012, 2.479, 8.919], [7.668, 10.413, 9.62], [2.145, 2.285, 3.846], [3.996, 6.371, 4.764], [2.093, 3.225, 0.712], [6.318, 5.511, 6.361], [8.905, 5.913, 3.485], [5.189, 2.861, 0.916]]}}, "run_times": ["a learned potential's quench at 7 K/ps in LAMMPS, 4 melts to a run, 4 runs (398 to 403 atoms): 2,662 to 3,819 s each on 4 vCPUs (AMD EPYC, Intel Xeon).", "a learned potential's quench of 6 small cells in LAMMPS (79 atoms): 216 s on 4 vCPUs (AMD EPYC).", "r²SCAN relaxation, 6 runs (79 to 82 atoms): 40 to 113 s each on 16 vCPUs (Intel Xeon).", "r²SCAN single point, 6 runs (79 to 82 atoms): 11 to 19 s each on 16 vCPUs (Intel Xeon).", "HSE06 single point, 6 runs (79 to 82 atoms): 12 to 52 s each on 16 vCPUs (AMD EPYC, Intel Xeon)."]}